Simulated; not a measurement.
{"formula": "Lu2Ta2O7Cl2", "space_group": "C2/m", "property": "effective masses", "method": {"name": "r²SCAN without spin–orbit coupling or phonons, as the bare bands' conductivity masses, averaged over each edge's carriers at 300 K", "program": "The DFT code and BoltzTraP2 26.3.1", "known_error": "We have no test on bands as narrow as its holes', whose masses depend strongly on the functional, and whose real carriers often hop as small polarons, while in our tests the electrons' masses of 12 semiconductors were 8% off HSE06's."}, "notes": ["A carrier's mass is the harmonic mean over directions.", "The distance to the next band is the least at one k-point, among the states within 0.1 eV of the edge.", "Spin–orbit coupling on its heavy atoms can change the masses markedly.", "r²SCAN puts lutetium's filled 4f level too high, so it may form the valence top here or mix into it, where a real crystal's doesn't.", "Values are capped at 50 mₑ. A heavier mass is only rough, and the interpolation's noise can make it far too light.", "Coordinates of k are in the reciprocal axes of the conventional cell.", "The remaining notes are on the crystal's structure and ground state.", "In a wide-gap oxide of Ti, V, Nb, Ta, Mo or W, the gap in r²SCAN is typically 0 to 15% below the measured edge of absorption, by our tests."], "structure": {"cell": {"a": 15.194, "b": 3.85, "c": 6.752, "beta": 114.56}, "sites": [["Lu", "4i", 0.3013, 0, 0.341], ["Ta", "4i", 0.0354, 0, 0.3046], ["O", "2a", 0, 0, 0], ["O", "4i", 0.0834, 0, 0.6611], ["O", "4i", 0.1811, 0, 0.4443], ["O", "4i", 0.4459, 0, 0.6457], ["Cl", "4i", 0.3184, 0, 0.9353]], "relaxed_in": "r²SCAN", "starting_structure": "a guess, made by putting other elements into another crystal's structure, and relaxing or resizing it with learned potentials"}, "values": {"electron_mass_mₑ": 1.6, "electron_masses_by_direction_mₑ": {"along b": 0.72, "along c": 1.9, "normal to the bc plane": "over 50"}, "electron_density_of_states_mass_mₑ": 3.6, "effective_density_of_conduction_states_at_300_K_per_cm3": 1.7e+20, "conduction_bottom_at": "zone-boundary point k = (1, 0, 0)", "distance_to_the_next_conduction_band_eV": 0.47, "hole_mass_mₑ": 3.2, "hole_masses_by_direction_mₑ": {"at 6° from c": 2.1, "along b": 2.5, "at 6° from the normal to the bc plane": 17}, "hole_density_of_states_mass_mₑ": 4.7, "effective_density_of_valence_states_at_300_K_per_cm3": 2.6e+20, "valence_top_at": "near k = (0.58, 0, −0.5)", "distance_to_the_next_valence_band_eV": 0.13}, "ground_state": {"method": "r²SCAN", "program": "dft", "energy_above_hull_meV_per_atom": 27, "magnetic_order": "none"}, "notes_on_the_results": {"notes": ["Electrons, whose edge lies at the zone-boundary point k = (1, 0, 0): 0.72 mₑ along b, 1.94 along c and 700 normal to the bc plane, with a harmonic mean of 1.58. Their density-of-states mass, with all bands and valleys, is 3.62 mₑ. At the edge's own wavevector, the next band lies 0.56 eV higher. Among the states within 0.1 eV of the edge, that vertical distance falls to about 0.47 eV."]}, "run_times": {"this_property": ["r²SCAN single point with band energies, 2 runs (13 atoms, 48 k-points): 13 s (bands at 2 k-points) and 21 s (bands at 85 k-points) on 4 vCPUs (Intel Xeon).", "r²SCAN single point with band energies, 4 runs (13 atoms, 48 k-points): from 13 s to 23 s (both of those: bands at 320 k-points) on 16 vCPUs (Intel Xeon), summing to 75 s.", "BoltzTraP2, band interpolation and Boltzmann transport (13 atoms, 5 bands, 607 irreducible k-points): 7 s on 4 vCPUs (Intel Xeon).", "Together these used 23 vCPU-minutes."]}}